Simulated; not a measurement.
{"material": "I4₁md NbAs(001) on R3c LiTaO₃(11-20)", "family": "metals on semiconductors and insulators", "design": {"substrate": "LiTaO3", "film": "NbAs", "fit": 1}, "method": "One abrupt interface between two stoichiometric slabs in vacuum, at 0 K, with the film strained to the substrate. The bulk runs that line the slabs up are on that build too, but HSE06's edges are from an earlier one, and keep the places that they have there against the middle of r²SCAN+rVV10's gap. Indices are on the axes of each space group's standard setting. Each crystal was relaxed beforehand in r²SCAN+rVV10 in VASP. The learned potential PET-MAD ranked its faces and endings, and with D3 chose the arrangement, and but for magnetic metals and some other magnets set the film's thinning and inner displacements and each slab's far face, which DFT holds as they are. On earlier builds of our DFT code (PAW, 480 eV, dipole correction), r²SCAN+rVV10 first relaxed up to 6 Å on each side of the interface, and the same atoms of each slab alone, for up to three pairs of endings. The reported pair is the one that then had the highest work of separation less the cost of its two cuts, which is the potential's less what the bare slabs gain in DFT. The (001) of NbAs is cut with its metal outermost. Wherever its bare slab's outer plane isn't yet wholly of As, the method starts that slab again with its outer bilayer slid and turned over, so that each Nb lies over an atom of As in the next bilayer, and each As over one of Nb. The film is then joined to the substrate again. PET-MAD, with D3, tries 48 placings of the two relaxed slabs as rigid bodies, and r²SCAN+rVV10 relaxes the best. That cell ends 0.20 J/m² above the first, so the first is reported. In the reported joined cell, NbAs's outer plane is still wholly of Nb. The other bare slab is the search's own, and may not be its lowest. Band edges are those of the unstrained bulk crystals in HSE06, plus any spin–orbit shift, lined up by the atoms' potentials in each slab's middle, and followed to the interface along any field there. The spin–orbit shifts of LiTaO₃ are from r²SCAN in VASP.", "check_against_measurements": {"summary": "The barriers were compared with published measurements on 249 pairs, whatever face was measured and with a pair's two barriers related by its measured gap, and were 0.45 eV off for electrons and 0.53 for holes (root mean square), with the largest misses on wide gaps. Their differences between two substrates under one metal beat predicting none, though for electrons only narrowly without the gaps of over 5 eV, but those between two metals on one substrate didn't: they were 0.44 eV off against 0.38, though 70% of those measured at 0.2 eV or more had the right sign. The works were compared with those of 62 pairs, mostly from liquid drops on ceramics or glass and then raised by 28% (the median by which the solid metals' calculated surface energies exceed their liquids' measured surface tensions), and were 0.76 J/m² too high on average, most of all on nitrides, SiC and diamond, and their differences were worse than predicting none (1.04 against 0.54 J/m²). The dipole is unchecked. Where two metals' barriers were calculated to differ by 0.65 eV or more, the measured difference was typically a third of that, so a ranking of metals is the calculation's, and may not hold in real contacts. The 25 electron barriers that were calculated at 0.6 eV or less, with 1.5 eV or more for holes, were 0.5 eV too low on average. About a fifth of the library was added after this comparison: most of its magnets, ordered alloys and semimetals, every crystal of over 24 atoms, and those with Pr, Nd or a noble gas. Eleven electron barriers with those metals, seven of them Cr's, were then 0.77 eV off, or 0.43 without Cr on BN, which was 2.2 eV too low. Three more were stopped unfinished.", "properties": {"electron barrier": {"bar": "missed, with an error in a change of substrate of 0.63 eV, against a bar of 0.40 and 1.31 for predicting no change", "least_change_taken_as_resolved": "0.65 eV"}, "hole barrier": {"bar": "missed, with an error in a change of substrate of 0.80 eV, against a bar of 0.40 and 1.71 for predicting no change", "least_change_taken_as_resolved": "0.8 eV"}}, "failed": {"a barrier's change between two metals on one substrate": "an error of 0.44 eV, against a bar of 0.40 and 0.38 for predicting no change", "work of separation": "an error in a change of 1.04 J/m², against a bar of 0.45 and 0.54 for predicting no change"}}, "known_limit": "Against measurements of liquid metals on crystals with a gap, this method's works of separation did worse than predicting no change. They are those of ideal, clean faces, and can be many times the measured ones, above all on diamond, SiC and nitrides. Our DFT code often warns that a k-mesh, which is shifted off Γ, lacks the crystal's symmetry. For 107 bulk crystals with that warning, the HSE06 gaps were within 0.1 eV of VASP's. Its effect on the slabs is untested.", "warnings": ["Nothing tests how far the two crystals would react in time, or whether this interface could be grown. Other faces, endings or oxygen contents can give very different values."], "caution": "Some of these results are doubtful; see the notes after them.", "substrate": {"formula": "LiTaO3", "space_group": "R3c", "lattice_lengths_A": [5.113, 5.113, 13.757], "face": "(11-20)", "cells_in_the_ending": 1, "outer_planes_before_relaxing": "O₂, O at 0.3 Å, Li₂Ta₂ at 1.0 Å, O₂ at 1.8 Å", "on_the_relaxed_bare_face": "each element's outermost atom lies at a depth of 0.0 Å for O, 0.7 Å for Li and 0.9 Å for Ta", "hse06_gap_eV": 5.23, "r2scan_rvv10_gap_without_spin_orbit_coupling_eV": 4.34, "spin_orbit_coupling_included": true, "bare_ionisation_energy_eV": null, "bare_electron_affinity_eV": null}, "film": {"formula": "NbAs", "space_group": "I4_1md", "lattice_lengths_A": [3.454, 3.454, 11.718], "face": "(001)", "cells_in_the_ending": 1, "outer_planes_before_relaxing": "Nb, As at 1.0 Å, Nb at 2.9 Å", "on_the_relaxed_bare_face": "each element's outermost atom lies at a depth of 0.0 Å for As and 1.0 Å for Nb", "note": "The lattice lengths are the unstrained crystal's, and the bare levels the strained film's.", "bare_work_function_eV": 4.41}, "fit": "7 cells of NbAs(001) on 2 of LiTaO₃(11-20), with [1-20] along [2-201], in 81.2 Å² and 216 atoms; the film is strained by +1.8% and −4.4% in the plane and +1.8% along its normal", "values": {"electron_barrier_eV": 1.07, "hole_barrier_eV": 4.16, "work_of_separation_J_per_m2": null, "shortest_distance_across_A": 2.14, "interface_dipole_eV": null}, "standard_errors": {}, "definitions": {"electron_barrier_eV": "The substrate's conduction edge less the Fermi level.", "hole_barrier_eV": "The Fermi level less the substrate's valence edge.", "work_of_separation_J_per_m2": "The energy to part the interface into two relaxed slabs, with the film still strained.", "shortest_distance_across_A": "The shortest distance between an atom of the substrate and one of the film.", "interface_dipole_eV": "How far joining raises the film's levels against the substrate's, from where a common vacuum level puts them."}, "search": ["LiTaO₃ ends, before relaxing and in one cell of its face, in O₂, O at 0.3 Å, Li₂Ta₂ at 1.0 Å, O₂ at 1.8 Å", "NbAs ends, before relaxing and in one cell of its face, in Nb, As at 1.0 Å, Nb at 2.9 Å"], "other_endings": ["ranked 0.16 J/m² behind, before the first pair was started again, was the pair with LiTaO₃ ending in O, O at 0.7 Å, O at 1.0 Å, Li₂Ta₂ at 1.6 Å (the cut goes through a plane of O₃, and leaves it partly filled, with O)", "only the first pair of endings was started again, so the others' values aren't given"], "bonding": "shortest distance across 2.14 Å (Nb–O, the film's atom first); contacts within 1.17 times their covalent radii and 0.7 Å of both atoms' shortest: Nb–O 13.5 per nm² at 2.14–2.65 Å, Nb–Ta 1.2 per nm² at 2.75 Å, Nb–Li 2.5 per nm² at 2.76–3.04 Å", "structure": {"cell_A": [[0.66, 7.446, 0.0], [-10.907, 0.0, 0.0], [0.0, 0.0, 44.8]], "symbols": "O O O Li Li Ta Ta O O O O O O Li Li Ta Ta O O O O O O Li Li Ta Ta O O O O O O Li Li Ta Ta O O O O O O Li Li Ta Ta O O O O O O Li Li Ta Ta O O O O O O Li Li Ta Ta O O O O O O Li Li Ta Ta O O O O O O Li Li Ta Ta O O O O O O Li Li Ta Ta O O O O O O Li Li Ta Ta O O O O O O Li Li Ta Ta O O O O O O Li Li Ta Ta O O O O O O Li Li Ta Ta O O O O O O Li Li Ta Ta O O O O O O Li Li Ta Ta O O O As Nb As Nb As Nb As Nb As Nb As Nb As Nb As Nb As Nb As Nb As Nb As Nb As Nb As Nb As Nb As Nb As Nb As Nb As Nb As Nb As Nb As Nb As Nb As Nb As Nb As Nb As Nb As Nb", "substrate_atoms": 160, "positions_from_the_learned_potential_A": [[-3.99, 1.0, 6.77], [-1.77, 5.32, 6.87], [0.12, 3.39, 7.0], [-2.83, 3.69, 7.47], [-2.16, 7.17, 7.46], [-0.21, 5.17, 7.78], [0.04, 1.57, 7.68], [-0.01, 7.13, 7.83], [-1.95, 2.04, 8.53], [-3.79, 4.83, 8.71], [-0.98, 4.71, 9.41], [-4.7, 1.89, 9.37], [-2.55, 7.15, 9.58], [-5.28, 0.11, 10.39], [-5.02, 3.65, 10.32], [-2.8, 1.63, 10.16], [-2.69, 5.36, 10.24], [-2.95, 3.41, 10.87], [-4.39, 5.75, 11.18], [-1.36, 1.02, 11.22], [-4.13, 1.06, 11.8], [-1.67, 5.69, 11.89], [-0.22, 3.43, 12.16], [-2.36, 3.74, 12.81], [-2.69, 0.02, 12.81], [0.13, 5.35, 12.81], [-0.2, 1.63, 12.81], [0.12, 7.15, 13.46], [-2.01, 1.98, 13.72], [-3.79, 4.75, 13.81], [-1.07, 4.75, 14.37], [-4.74, 1.98, 14.46], [-2.61, 7.15, 14.71], [-5.42, 0.02, 15.37], [-5.09, 3.74, 15.37], [-2.92, 1.63, 15.37], [-2.59, 5.35, 15.37], [-2.94, 3.43, 16.02], [-4.41, 5.71, 16.28], [-1.4, 1.03, 16.36], [-4.12, 1.03, 16.93], [-1.68, 5.71, 17.01], [-0.22, 3.43, 17.27], [-2.36, 3.74, 17.92], [-2.69, 0.02, 17.92], [0.13, 5.35, 17.92], [-0.2, 1.63, 17.92], [0.12, 7.15, 18.58], [-2.01, 1.98, 18.83], [-3.79, 4.75, 18.92], [-1.07, 4.75, 19.49], [-4.74, 1.98, 19.57], [-2.61, 7.15, 19.83], [-5.42, 0.02, 20.48], [-5.09, 3.74, 20.48], [-2.92, 1.63, 20.48], [-2.59, 5.35, 20.48], [-2.94, 3.43, 21.13], [-4.41, 5.73, 21.42], [-1.41, 1.02, 21.52], [-4.1, 1.02, 22.08], [-1.69, 5.68, 22.16], [-0.17, 3.42, 22.44], [-2.39, 3.83, 23.05], [-2.0, 7.44, 23.04], [0.1, 5.36, 23.07], [-0.17, 1.6, 23.03], [0.07, 7.15, 23.73], [-1.93, 2.09, 24.0], [-3.82, 4.91, 24.08], [-1.13, 4.81, 24.66], [-4.76, 1.95, 24.69], [-2.54, 7.3, 25.03], [-5.36, 0.06, 25.35], [-5.18, 3.74, 25.47], [-2.94, 1.77, 25.57], [-2.59, 5.48, 25.72], [-3.36, 3.59, 26.21], [-4.36, 6.05, 26.63], [-1.23, 1.68, 26.63], [-9.45, 1.0, 6.77], [-7.22, 5.32, 6.87], [-5.33, 3.39, 7.0], [-8.28, 3.69, 7.47], [-7.62, 7.17, 7.46], [-5.66, 5.17, 7.78], [-5.41, 1.57, 7.68], [-5.47, 7.13, 7.83], [-7.4, 2.04, 8.53], [-9.25, 4.83, 8.71], [-6.44, 4.71, 9.41], [-10.16, 1.89, 9.37], [-8.0, 7.15, 9.58], [-10.73, 0.11, 10.39], [-10.47, 3.65, 10.32], [-8.25, 1.63, 10.16], [-8.14, 5.36, 10.24], [-8.4, 3.41, 10.87], [-9.84, 5.75, 11.18], [-6.81, 1.02, 11.22], [-9.58, 1.06, 11.8], [-7.13, 5.69, 11.89], [-5.67, 3.43, 12.16], [-7.82, 3.74, 12.81], [-8.15, 0.02, 12.81], [-5.32, 5.35, 12.81], [-5.65, 1.63, 12.81], [-5.34, 7.15, 13.46], [-7.46, 1.98, 13.72], [-9.25, 4.75, 13.81], [-6.52, 4.75, 14.37], [-10.19, 1.98, 14.46], [-8.07, 7.15, 14.71], [-10.87, 0.02, 15.37], [-10.54, 3.74, 15.37], [-8.38, 1.63, 15.37], [-8.05, 5.35, 15.37], [-8.4, 3.43, 16.02], [-9.86, 5.71, 16.28], [-6.85, 1.03, 16.36], [-9.58, 1.03, 16.93], [-7.13, 5.71, 17.01], [-5.67, 3.43, 17.27], [-7.82, 3.74, 17.92], [-8.15, 0.02, 17.92], [-5.32, 5.35, 17.92], [-5.65, 1.63, 17.92], [-5.34, 7.15, 18.58], [-7.46, 1.98, 18.83], [-9.25, 4.75, 18.92], [-6.52, 4.75, 19.49], [-10.19, 1.98, 19.57], [-8.07, 7.15, 19.83], [-10.87, 0.02, 20.48], [-10.54, 3.74, 20.48], [-8.38, 1.63, 20.48], [-8.05, 5.35, 20.48], [-8.4, 3.43, 21.13], [-9.85, 5.71, 21.47], [-6.83, 1.05, 21.48], [-9.55, 1.0, 22.06], [-7.17, 5.67, 22.16], [-5.64, 3.45, 22.42], [-7.9, 3.82, 23.03], [-7.5, 7.38, 22.98], [-5.33, 5.38, 23.04], [-5.64, 1.64, 22.97], [-5.43, 7.2, 23.66], [-7.49, 2.08, 23.94], [-9.38, 4.67, 24.2], [-6.57, 4.78, 24.68], [-10.15, 1.83, 24.71], [-8.02, 7.08, 25.03], [-0.17, 0.08, 25.67], [0.24, 3.63, 25.42], [-8.28, 1.46, 25.5], [-8.13, 5.23, 25.7], [-8.74, 3.15, 26.48], [-9.87, 5.82, 26.67], [-6.69, 1.06, 26.46], [-3.3, 2.77, 38.03], [-2.33, 4.9, 37.06], [-3.94, 4.37, 35.06], [-1.7, 3.31, 34.05], [-2.36, 4.89, 32.11], [-3.33, 2.78, 31.06], [-4.91, 2.24, 28.99], [-2.53, 1.18, 28.31], [-6.51, 1.71, 38.03], [-5.54, 3.84, 37.06], [-7.15, 3.31, 35.06], [-4.91, 2.24, 34.05], [-5.55, 3.83, 32.1], [-6.51, 1.72, 31.04], [-8.15, 1.12, 29.07], [-5.81, 0.01, 28.06], [-9.72, 0.65, 38.03], [-8.75, 2.78, 37.06], [-10.36, 2.24, 35.06], [-8.12, 1.18, 34.05], [-8.75, 2.77, 32.11], [-9.7, 0.65, 31.12], [-0.38, 0.1, 29.21], [-8.49, 6.37, 28.25], [-1.37, 7.03, 38.03], [-1.05, 1.71, 37.06], [-2.66, 1.18, 35.06], [-0.42, 0.12, 34.05], [-1.08, 1.71, 32.11], [-1.36, 7.02, 31.14], [-2.92, 6.51, 29.19], [-0.63, 5.47, 28.11], [-4.58, 5.96, 38.03], [-4.27, 0.65, 37.06], [-5.87, 0.11, 35.06], [-2.97, 6.5, 34.05], [-4.28, 0.66, 32.09], [-4.58, 5.97, 31.11], [-6.2, 5.41, 29.13], [-3.92, 4.48, 28.1], [-7.79, 4.9, 38.03], [-6.82, 7.03, 37.06], [-8.42, 6.5, 35.06], [-6.18, 5.43, 34.05], [-6.8, 7.04, 32.1], [-7.78, 4.9, 31.11], [-9.43, 4.26, 29.23], [-7.28, 3.36, 28.11], [-0.09, 3.84, 38.03], [-10.03, 5.97, 37.06], [-0.73, 5.43, 35.06], [-9.39, 4.37, 34.05], [-10.02, 5.97, 32.11], [-0.12, 3.84, 31.15], [-1.69, 3.42, 29.13], [-10.45, 2.22, 28.09]], "relaxed_positions_A": [[-3.99, 1.0, 6.77], [-1.77, 5.32, 6.87], [0.12, 3.39, 7.0], [-2.83, 3.69, 7.47], [-2.16, 7.17, 7.46], [-0.21, 5.17, 7.78], [0.04, 1.57, 7.68], [-0.01, 7.13, 7.83], [-1.95, 2.04, 8.53], [-3.79, 4.83, 8.71], [-0.98, 4.71, 9.41], [-4.7, 1.89, 9.37], [-2.55, 7.15, 9.58], [-5.28, 0.11, 10.39], [-5.02, 3.65, 10.32], [-2.8, 1.63, 10.16], [-2.69, 5.36, 10.24], [-2.95, 3.41, 10.87], [-4.39, 5.75, 11.18], [-1.36, 1.02, 11.22], [-4.13, 1.06, 11.8], [-1.67, 5.69, 11.89], [-0.22, 3.43, 12.16], [-2.36, 3.74, 12.81], [-2.69, 0.02, 12.81], [0.13, 5.35, 12.81], [-0.2, 1.63, 12.81], [0.12, 7.15, 13.46], [-2.01, 1.98, 13.72], [-3.79, 4.75, 13.81], [-1.07, 4.75, 14.37], [-4.74, 1.98, 14.46], [-2.61, 7.15, 14.71], [-5.42, 0.02, 15.37], [-5.09, 3.74, 15.37], [-2.92, 1.63, 15.37], [-2.59, 5.35, 15.37], [-2.94, 3.43, 16.02], [-4.41, 5.71, 16.28], [-1.4, 1.03, 16.36], [-4.12, 1.03, 16.93], [-1.68, 5.71, 17.01], [-0.22, 3.43, 17.27], [-2.36, 3.74, 17.92], [-2.69, 0.02, 17.92], [0.13, 5.35, 17.92], [-0.2, 1.63, 17.92], [0.12, 7.15, 18.58], [-2.01, 1.98, 18.83], [-3.79, 4.75, 18.92], [-1.07, 4.75, 19.49], [-4.74, 1.98, 19.57], [-2.61, 7.15, 19.83], [-5.42, 0.02, 20.48], [-5.09, 3.74, 20.48], [-2.92, 1.63, 20.48], [-2.59, 5.35, 20.48], [-2.94, 3.43, 21.13], [-4.41, 5.71, 21.39], [-1.4, 1.04, 21.48], [-4.13, 1.04, 22.05], [-1.68, 5.68, 22.14], [-0.17, 3.43, 22.43], [-2.36, 3.83, 23.05], [-2.01, 7.47, 23.02], [0.13, 5.36, 23.07], [-0.15, 1.62, 23.06], [0.09, 7.16, 23.72], [-1.93, 2.07, 23.93], [-3.78, 4.88, 24.02], [-1.11, 4.82, 24.67], [-4.77, 1.97, 24.68], [-2.58, 7.32, 24.93], [-5.3, 0.09, 25.34], [-5.16, 3.74, 25.46], [-2.93, 1.78, 25.51], [-2.58, 5.53, 25.69], [-3.33, 3.6, 26.14], [-4.34, 6.0, 26.59], [-1.26, 1.65, 26.59], [-9.45, 1.0, 6.77], [-7.22, 5.32, 6.87], [-5.33, 3.39, 7.0], [-8.28, 3.69, 7.47], [-7.62, 7.17, 7.46], [-5.66, 5.17, 7.78], [-5.41, 1.57, 7.68], [-5.47, 7.13, 7.83], [-7.4, 2.04, 8.53], [-9.25, 4.83, 8.71], [-6.44, 4.71, 9.41], [-10.16, 1.89, 9.37], [-8.0, 7.15, 9.58], [-10.73, 0.11, 10.39], [-10.47, 3.65, 10.32], [-8.25, 1.63, 10.16], [-8.14, 5.36, 10.24], [-8.4, 3.41, 10.87], [-9.84, 5.75, 11.18], [-6.81, 1.02, 11.22], [-9.58, 1.06, 11.8], [-7.13, 5.69, 11.89], [-5.67, 3.43, 12.16], [-7.82, 3.74, 12.81], [-8.15, 0.02, 12.81], [-5.32, 5.35, 12.81], [-5.65, 1.63, 12.81], [-5.34, 7.15, 13.46], [-7.46, 1.98, 13.72], [-9.25, 4.75, 13.81], [-6.52, 4.75, 14.37], [-10.19, 1.98, 14.46], [-8.07, 7.15, 14.71], [-10.87, 0.02, 15.37], [-10.54, 3.74, 15.37], [-8.38, 1.63, 15.37], [-8.05, 5.35, 15.37], [-8.4, 3.43, 16.02], [-9.86, 5.71, 16.28], [-6.85, 1.03, 16.36], [-9.58, 1.03, 16.93], [-7.13, 5.71, 17.01], [-5.67, 3.43, 17.27], [-7.82, 3.74, 17.92], [-8.15, 0.02, 17.92], [-5.32, 5.35, 17.92], [-5.65, 1.63, 17.92], [-5.34, 7.15, 18.58], [-7.46, 1.98, 18.83], [-9.25, 4.75, 18.92], [-6.52, 4.75, 19.49], [-10.19, 1.98, 19.57], [-8.07, 7.15, 19.83], [-10.87, 0.02, 20.48], [-10.54, 3.74, 20.48], [-8.38, 1.63, 20.48], [-8.05, 5.35, 20.48], [-8.4, 3.43, 21.13], [-9.85, 5.71, 21.44], [-6.84, 1.04, 21.46], [-9.56, 1.01, 22.02], [-7.15, 5.69, 22.13], [-5.66, 3.44, 22.39], [-7.88, 3.77, 23.08], [-7.5, 7.4, 22.97], [-5.32, 5.37, 23.05], [-5.67, 1.64, 22.99], [-5.39, 7.18, 23.65], [-7.48, 2.0, 23.96], [-9.34, 4.69, 24.14], [-6.53, 4.76, 24.63], [-10.12, 1.87, 24.69], [-8.01, 7.04, 24.85], [-0.18, 0.0, 25.74], [0.37, 3.71, 25.45], [-8.27, 1.33, 25.56], [-8.08, 5.22, 25.71], [-8.62, 3.16, 26.42], [-9.84, 5.7, 26.63], [-6.61, 1.17, 26.5], [-3.26, 2.69, 38.06], [-2.29, 4.82, 37.09], [-3.9, 4.29, 35.09], [-1.65, 3.23, 34.08], [-2.31, 4.82, 32.12], [-3.28, 2.7, 31.08], [-4.82, 2.14, 29.0], [-2.5, 1.11, 28.24], [-6.47, 1.63, 38.06], [-5.5, 3.76, 37.09], [-7.11, 3.22, 35.09], [-4.86, 2.16, 34.08], [-5.5, 3.75, 32.11], [-6.47, 1.64, 31.04], [-8.1, 1.05, 29.08], [-5.79, -0.07, 28.05], [-9.68, 0.56, 38.06], [-8.71, 2.69, 37.09], [-10.32, 2.16, 35.09], [-8.07, 1.1, 34.08], [-8.7, 2.68, 32.12], [-9.67, 0.57, 31.1], [-0.35, 0.03, 29.17], [-8.46, 6.32, 28.21], [-1.32, 6.95, 38.06], [-1.01, 1.63, 37.09], [-2.62, 1.1, 35.09], [-0.38, 0.03, 34.08], [-1.03, 1.63, 32.12], [-1.32, 6.94, 31.13], [-2.87, 6.42, 29.16], [-0.6, 5.38, 28.1], [-4.53, 5.88, 38.06], [-4.22, 0.57, 37.09], [-5.83, 0.03, 35.09], [-2.93, 6.42, 34.08], [-4.24, 0.57, 32.1], [-4.54, 5.88, 31.1], [-6.17, 5.3, 29.09], [-3.87, 4.37, 28.08], [-7.74, 4.82, 38.06], [-6.77, 6.95, 37.09], [-8.38, 6.42, 35.09], [-6.14, 5.35, 34.08], [-6.76, 6.96, 32.1], [-7.73, 4.81, 31.11], [-9.37, 4.18, 29.2], [-7.2, 3.24, 28.05], [-0.05, 3.76, 38.06], [-9.98, 5.89, 37.09], [-0.68, 5.35, 35.09], [-9.35, 4.29, 34.08], [-9.97, 5.89, 32.12], [-0.07, 3.76, 31.14], [-1.66, 3.33, 29.12], [-10.39, 2.14, 28.05]], "largest_force_eV_per_A": 0.101}, "notes_on_the_results": {"warnings": ["Alone, the slab of NbAs has rearranged, moving an atom of Nb by 2.1 Å. Its bare levels are that slab's, and the work is measured against it.", "The new slab is one more start, and not a search of the face's reconstructions, and the second joined cell is one more placing. A lower joined cell would have a higher work, and could have another line-up and dipole. The comparison with measurements had each search's own bare slabs and joined cell, so it doesn't test a work that is found this way.", "The pairs of endings were ranked before this one was started again, and another could come first if it were too. The standard errors don't allow for that."], "why_null": "Values of bare_ionisation_energy_eV, bare_electron_affinity_eV, work_of_separation_J_per_m2 and interface_dipole_eV that aren't known to be sound are left out."}, "run_times": ["structure search with the learned potential PET-MAD and D3 (216 atoms): 906 s on 16 vCPUs (AMD EPYC).", "r²SCAN+rVV10 potentials and edges of a bulk crystal in our DFT code (10 atoms): 17 s on 16 vCPUs (Intel Xeon).", "HSE06 band edges of a bulk crystal in our DFT code (10 atoms): 10 s on 16 vCPUs (AMD EPYC).", "r²SCAN+rVV10 relaxation of a slab in our DFT code, 5 runs (56 to 216 atoms): 45 to 1,266 s each on 16 vCPUs (AMD EPYC).", "r²SCAN+rVV10 single point of a slab in our DFT code, 2 runs (216 atoms): 198 to 279 s each on 60 vCPUs (AMD EPYC, Intel Xeon).", "r²SCAN+rVV10 single point of a slab in our DFT code, 3 runs (56 to 160 atoms): 24 to 334 s each on 16 vCPUs (AMD EPYC, Intel Xeon).", "r²SCAN+rVV10 single point of a slab in our DFT code, 2 runs (216 atoms): 218 to 347 s each on 32 vCPUs (AMD EPYC).", "r²SCAN+rVV10 single point of a slab in our DFT code (160 atoms): 146 s on 16 vCPUs (AMD EPYC).", "r²SCAN+rVV10 single point of a slab in our DFT code, 2 runs (56 atoms): 52 to 188 s each on 8 vCPUs (AMD EPYC, Intel Xeon).", "potentials and band edges of a bulk crystal in our DFT code, in r²SCAN+rVV10 (10 atoms): 7 s on 16 vCPUs (AMD EPYC).", "r²SCAN+rVV10 relaxation of a slab in our DFT code (56 atoms): 204 s on 8 vCPUs (Intel Xeon).", "search of a film's placings with the learned potential PET-MAD and D3 (216 atoms): 76 s on 16 vCPUs (Intel Xeon).", "r²SCAN+rVV10 relaxation of a slab in our DFT code (216 atoms): 473 s on 16 vCPUs (AMD EPYC).", "HSE06 band edges of LiTaO₃, at listed points and over the zone, in our DFT code (10 atoms): 19 s on 16 vCPUs (AMD EPYC)."]}